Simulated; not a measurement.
{"formula": "Sc5Ga2As", "space_group": "Amm2", "property": "orbital make-up of the electronic states", "method": {"name": "r²SCAN, with Löwdin's projections of the states", "program": "our DFT code", "known_error": "In our tests on 61 crystals, our DFT code and VASP agreed within 0.05 eV on a centre and 1 point on a share nine times in ten, but another choice of orbitals often changes a share by 10 to 60% of itself, and typically moves a centre by 0.1 eV, or by 0.3 for an early metal's d and 0.7 for a metal's p."}, "notes": ["Our DFT code projects the states on free atoms' orbitals, made orthogonal by Löwdin's method, and our own script averages over energy, so counts and shares are approximate.", "A shell's centre is the mean energy of the middle 80% of its filled states, over all its element's atoms, and its marks are the means around their 10% and 90% points. Its count includes its share of the bonds, so a formally empty shell has one too.", "Energies are from the Fermi level, and states are counted down to −17 eV. A shell may have gaps between its marks, so its centre is a mean and needn't be a level. Weight in a distant band can pull a mark far out, and the centre too.", "Densities of states are of both spins, and are converged to about 5%, except beside narrow peaks and in dips. Those at the Fermi level are averaged over about 0.1 eV, so beside a steep edge they take in its tail.", "The rest of the states lies in shells that aren't named, such as most elements' outer s, or in no orbital, as between the atoms. Most metals' empty p shells aren't projected on, so their neighbours' counts and shares take in part of that weight.", "The d shell of Sc is wide enough to take in part of the neighbours' states, so its weight in the filled states and at the Fermi level can be too high."], "structure": {"cell": {"a": 5.962, "b": 13.795, "c": 7.948}, "sites": [["Sc", "2a", 0, 0, 0], ["Sc", "2b", 0.5, 0, 0.4799], ["Sc", "4d", 0, 0.1197, 0.3596], ["Sc", "4e", 0.5, 0.1187, 0.116], ["Sc", "8f", 0.2454, 0.167, 0.7397], ["Ga", "2a", 0, 0, 0.6381], ["Ga", "2b", 0.5, 0, 0.8382], ["Ga", "4d", 0, 0.1977, 0.0429], ["As", "4e", 0.5, 0.196, 0.435]], "relaxed_in": "r²SCAN", "starting_structure": "a guess, made by putting other elements into another crystal's structure, and relaxing or resizing it with learned potentials"}, "values": {"filled_shells": {"Sc 3d": {"electrons_per_atom": 1.8, "centre_eV": -1.44, "lower_mark_eV": -4.9, "upper_mark_eV": -0.2}, "Ga 4s": {"electrons_per_atom": 1.3, "centre_eV": -6.22, "lower_mark_eV": -7.4, "upper_mark_eV": -3.6}, "Ga 4p": {"electrons_per_atom": 2.8, "centre_eV": -1.6, "lower_mark_eV": -4.2, "upper_mark_eV": -0.5}, "As 4s": {"electrons_per_atom": 1.6, "centre_eV": -11.54, "lower_mark_eV": -11.7, "upper_mark_eV": -9.4}, "As 4p": {"electrons_per_atom": 4.0, "centre_eV": -3.51, "lower_mark_eV": -4.7, "upper_mark_eV": -1.7}}, "states_at_the_fermi_level_per_eV_per_atom": 0.57, "mean_states_per_eV_per_atom_in_ranges_from_the_fermi_level": {"−1.5 to 0 eV": 0.81, "−0.3 to 0 eV": 0.69, "0 to 0.3 eV": 0.56, "0 to 1.5 eV": 0.86}, "shares_at_the_fermi_level_percent": {"Sc 3d": 81, "Ga 4p": 12, "As 4p": 1, "the rest": 6}, "states_at_the_fermi_level_per_eV_per_atom_of_its_element": {"Sc 3d": 0.75, "Ga 4s": 0.006, "Ga 4p": 0.27, "As 4s": 0.004, "As 4p": 0.044}}, "ground_state": {"method": "r²SCAN", "program": "our DFT code", "energy_above_hull_meV_per_atom": 0, "magnetic_order": "none"}, "notes_on_the_results": {"notes": ["Within 1.5 eV of the Fermi level the density of states, per eV and atom and averaged over about 0.1 eV, is highest (1.32) at +1.15 eV. Within 1.5 eV of the Fermi level it is lowest (0.55) at +0.30 eV."]}, "run_times": {"this_property": ["Our DFT code, r²SCAN single point with density of states (16 atoms, 150 k-points, 1,100-point k-mesh for the density of states): 2.2 min on 16 vCPUs (Intel Xeon)."]}}